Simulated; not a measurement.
{"material": "amorphous Ge₃₀Si₁₆S₅₄", "family": "chalcogenide glasses", "design": {"Ge": 30, "As": 0, "Sb": 0, "Si": 16, "Ga": 0, "chalcogens": {"S": 100}}, "nominal_atomic_percent": {"Ge": 30, "Si": 16, "S": 54.0}, "method": "One small cell of this glass, which a learned potential quenched from the melt. r²SCAN-D3 in the DFT code relaxed the atoms without spin, in a cell whose volume the potential had set, and HSE06 was run on the result. A gap lies between a cell's highest filled and lowest empty levels at Γ. The gap without tail states leaves about four orbitals per hundred atoms out of each band. The formation energy is from the elements' crystals, with no correction. The quench is many orders of magnitude faster than any real melt's, and the glass has no hydrogen or pores, so a deposited film may be denser or lighter. This composition may crystallise or unmix when it is really melted. In tests r²SCAN-D3 lowered the potential's resting cells by 20 to 75 meV/atom, so the potential's structures are approximate.", "check_against_measurements": "None of these values has been checked against measurements.", "atoms_in_the_cell": {"Ge": 24, "S": 43, "Si": 13}, "shows_crystalline_order": false, "formation_energy_ev_per_atom": -0.367, "r2scan_gap_ev": 0.935, "r2scan_gap_without_tail_states_ev": 2.331, "hse06_gap_ev": 1.296, "hse06_gap_without_tail_states_ev": 2.813, "relaxation": {"converged": true, "steps": 15, "energy_change_ev": -2.156, "largest_force_left_ev_per_angstrom": 0.044}, "structure_from_the_learned_potential": {"cubic_cell_side_angstrom": 12.964, "positions_angstrom": {"Ge": [[10.401, 3.9, 4.834], [9.797, 6.654, 11.289], [4.354, 11.052, 3.643], [5.738, 5.343, 3.558], [12.664, 4.37, 3.852], [10.575, 8.605, 7.923], [3.013, 12.705, 4.99], [10.422, 4.576, 7.173], [4.159, 2.306, 3.117], [10.484, 3.404, 0.539], [2.946, 8.931, 7.293], [10.083, 6.792, 2.098], [1.901, 11.714, 1.339], [2.118, 0.813, 2.911], [0.597, 5.41, 12.123], [3.276, 5.296, 6.028], [8.337, 5.121, 8.504], [12.865, 1.91, 3.297], [7.379, 0.564, 4.54], [1.706, 11.169, 6.497], [8.532, 11.44, 5.534], [9.161, 2.131, 3.603], [0.316, 10.194, 10.199], [5.045, 1.256, 5.24]], "S": [[11.6, 6.586, 6.736], [5.003, 6.244, 9.432], [7.805, 3.258, 2.087], [10.909, 1.488, 2.064], [12.829, 10.517, 5.337], [6.86, 1.312, 9.593], [8.623, 10.958, 10.008], [1.618, 7.494, 8.629], [11.746, 5.034, 1.82], [9.114, 5.78, 4.231], [2.304, 11.278, 10.876], [12.427, 3.224, 11.815], [6.811, 12.912, 2.361], [10.094, 11.602, 3.814], [9.788, 10.248, 0.31], [2.136, 4.722, 10.503], [0.085, 9.067, 12.263], [2.5, 7.55, 5.263], [2.656, 9.948, 2.668], [11.687, 12.112, 11.385], [3.229, 1.581, 9.984], [10.166, 12.127, 7.06], [8.738, 0.589, 12.374], [3.37, 7.949, 11.623], [3.484, 4.469, 3.755], [5.035, 7.41, 2.718], [5.744, 11.704, 12.031], [5.22, 9.692, 5.356], [12.006, 6.247, 10.342], [5.505, 6.255, 5.838], [6.875, 8.388, 11.967], [5.594, 2.048, 12.647], [9.277, 4.291, 10.613], [9.069, 8.658, 6.11], [11.86, 3.31, 8.398], [0.868, 12.634, 8.077], [8.923, 7.303, 9.178], [11.455, 8.051, 3.502], [5.6, 9.573, 9.28], [12.614, 11.322, 1.86], [4.393, 12.215, 8.117], [12.336, 1.077, 5.379], [5.042, 2.612, 7.088]], "Si": [[11.888, 10.643, 0.025], [4.555, 7.806, 4.7], [11.428, 12.118, 5.363], [6.167, 1.895, 1.749], [9.592, 11.704, 11.75], [11.392, 4.198, 10.233], [10.355, 7.318, 5.114], [6.742, 0.575, 11.608], [6.811, 10.244, 10.875], [2.955, 6.579, 10.022], [4.901, 1.235, 8.719], [5.239, 7.977, 10.621], [2.607, 12.611, 9.283]]}}, "structure_relaxed_by_dft": {"cubic_cell_side_angstrom": 12.964, "positions_angstrom": {"Ge": [[10.465, 3.733, 4.909], [9.625, 6.423, 11.436], [4.395, 11.516, 3.54], [5.817, 5.717, 2.925], [12.777, 4.409, 4.122], [10.422, 8.238, 8.158], [2.983, 12.892, 5.002], [10.228, 4.324, 7.319], [3.971, 2.528, 3.303], [10.615, 3.384, 0.76], [3.207, 8.995, 7.151], [10.127, 6.57, 2.242], [2.134, 12.35, 0.77], [2.086, 0.9, 2.889], [0.599, 5.357, 12.052], [3.279, 5.602, 5.362], [8.13, 4.788, 8.746], [12.889, 1.984, 3.495], [7.238, 0.559, 5.082], [1.799, 11.188, 6.456], [8.577, 11.329, 6.065], [9.158, 1.9, 3.758], [0.389, 9.983, 9.73], [4.865, 1.568, 5.451]], "S": [[11.433, 6.349, 6.893], [4.886, 6.292, 9.177], [7.718, 3.018, 2.333], [11.021, 1.466, 2.13], [12.915, 10.623, 5.294], [6.747, 1.437, 9.795], [8.72, 10.822, 10.139], [1.61, 7.778, 8.531], [11.907, 4.972, 2.008], [9.074, 5.585, 4.297], [2.37, 10.901, 10.636], [12.428, 3.079, 11.936], [6.489, 12.775, 2.926], [9.893, 11.655, 4.143], [10.003, 10.397, 0.467], [2.005, 4.762, 10.28], [12.781, 8.93, 11.806], [2.61, 7.927, 4.862], [3.618, 10.71, 1.695], [11.703, 12.211, 11.303], [3.177, 1.359, 10.277], [10.373, 12.06, 7.394], [8.749, 0.626, 12.413], [3.39, 7.811, 11.598], [3.521, 4.766, 3.041], [5.0, 7.774, 2.197], [5.847, 11.598, 12.091], [5.505, 10.002, 4.868], [11.809, 6.035, 10.417], [5.593, 6.53, 5.274], [6.74, 8.3, 12.007], [5.44, 1.778, 0.008], [9.192, 3.999, 10.809], [8.912, 8.406, 6.329], [11.715, 3.042, 8.48], [1.052, 12.707, 7.999], [8.702, 7.024, 9.328], [11.317, 7.978, 3.693], [5.72, 9.53, 9.221], [0.154, 11.27, 1.549], [4.52, 12.292, 8.128], [12.139, 1.185, 5.494], [4.721, 2.795, 7.376]], "Si": [[12.082, 10.66, 12.81], [4.672, 8.174, 4.211], [11.411, 12.12, 5.555], [5.99, 1.788, 2.075], [9.694, 11.742, 11.829], [11.293, 3.951, 10.324], [10.212, 7.159, 5.26], [6.72, 0.541, 11.75], [6.855, 10.152, 10.897], [2.867, 6.632, 9.883], [4.79, 1.29, 8.89], [5.223, 7.922, 10.527], [2.699, 12.47, 9.303]]}}, "run_times": ["a learned potential's quench at 0.5 K/ps in LAMMPS, 4 melts to a run, 4 runs (400 atoms): 4,733 to 9,645 s each on 4 vCPUs (AMD EPYC, Intel Xeon).", "a learned potential's quench of 6 small cells in LAMMPS (80 atoms): 290 s on 4 vCPUs (AMD EPYC).", "r²SCAN-D3 relaxation, 6 runs (79 to 81 atoms): 54 to 207 s each on 16 vCPUs (AMD EPYC).", "r²SCAN-D3 single point, 6 runs (79 to 81 atoms): 11 to 12 s each on 16 vCPUs (AMD EPYC).", "HSE06 single point, 6 runs (79 to 81 atoms): 18 to 25 s each on 16 vCPUs (AMD EPYC)."]}